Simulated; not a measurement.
{"title": "Diffusion of He through Mo₃Si, as an interstitial", "series": ["He in silicides, between the sites", "Light impurities in Mo₃Si, between the sites"], "method": "Plane-wave PAW DFT in VASP 6.6.1, in a neutral periodic cell of the ideal crystal, of fixed size, with no spin–orbit coupling. The supercells have no spin, though PBEsol tested the guest's main structures for a moment. The learned potentials PET-MAD-S 1.6 and PET-OMAD-S 1.0 proposed structures and shaped the optimiser's steps, and give none of the values. r²SCAN relaxed them with quicker settings: a coarse 2×2×2 k-mesh, a smearing of 0.2 eV, a cutoff of 400 eV, and softer PAW datasets, some with fewer semicore shells. Those also gave the guest's force constants, by central differences with the host held still. Its final energies are single points at 500 eV, with the recommended or harder datasets, on a 4×4×4 mesh in the coarse mesh's density (Harris's energy), extrapolated from a smearing of 0.1 eV to none. For those each structure was given any symmetry that it had within 0.1 Å, and stretched to those datasets' lattice, which was relaxed at 800 eV. r²SCAN+rVV10, PBEsol and RPBE gave single points at those structures on the coarse mesh, stretched to each one's own lattice (for r²SCAN+rVV10 only to first order, by the pressure), and take r²SCAN's correction for the mesh and its force constants. Each relaxed its own gases and elements.", "search": "Between them the potentials found 12 forms and tried 43 paths. r²SCAN's runs on those that could matter numbered 8 for single points, 2 for relaxations and 1 for searches for saddles. Each new saddle that converged was followed down to its ends. Twenty random cases were searched again, harder and from another seed but with the same potentials. They gave no path that was over 0.02 eV (1%) lower. The guest may push out a host atom that stays near, but the crystal has no other defect. In a real film, grain boundaries are often much faster than the lattice.", "definitions": "A migration barrier is the highest saddle of the lowest path found on which the guest can travel without end in those directions, over its lowest form. Directions are on the conventional cell's three axes. The diffusivity is a lone interstitial's, from harmonic transition-state theory for each hop found, summed over the crystal's network of them. It counts only the guest's own vibrations, and leaves out the host's, tunnelling, recrossing, expansion, melting and changes of phase. The theory fails where a barrier is under a few kT, and an error of 0.1 eV is 0.75 decades at 400 °C. The activation energy and D₀ are those of the tangent to ln D against 1/kT. The permeability is the interstitials' steady flux times a film's thickness, with 1 bar of each named gas on one side and no guest on the other. It assumes a dilute solution, surfaces in equilibrium with the gases, and that no compound of the guest forms, so under a reactive gas it's only a coefficient, to be scaled down to the guest's real activity. A relaxation volume is the defect's swelling of the crystal at a fixed shape: the rise in the cell's pressure times its volume, over the bulk modulus for an even scaling of the perfect crystal. A free crystal's can differ much where the crystal is anisotropic or its atoms shift under pressure, and a small one even in sign. The strain energy is roughly what the even swelling would release, and hasn't been taken off.", "known_errors": "We found no sound measurement for this sort of guest and host, so these values are unchecked. In tests, a still finer mesh moved barriers by up to 0.04 eV (3%) in eight cases, harder datasets at 600 eV by up to 0.01 eV (1%) in six, and a self-consistent density by as much in five. The fine mesh's own correction can be 0.2 eV (about 10%), so the path that the coarse one chose may not be quite the lowest. The cell's size wasn't tested. Relaxation volumes come from the coarse mesh, and were up to 12% off for five interstitials, and probably about 20% for copper's vacancy, though one doubtful test gave 50%. A hop that seemed to lie well under the highest had only one single point, which can miss its top.", "host": {"name": "Mo₃Si", "structure": "Cr₃Si type (A15)", "space_group": "Pm-3n (223)", "r²SCAN lattice constants, Å": [4.89, 4.89, 4.89], "r²SCAN bulk modulus, under a uniform stretch with no relaxation, GPa": 265, "supercell": "128 sites, about 14 Å or more from their images", "formation energy, eV per atom": {"r²SCAN": -0.33, "r²SCAN+rVV10": -0.34, "PBEsol": -0.37, "RPBE": -0.31}, "r²SCAN mean Bader charges, e": {"Mo": 0.2, "Si": -0.61}}, "traps": "In r²SCAN, the Mo vacancy binds this guest by 4.19 eV. In r²SCAN, the Si vacancy binds this guest by 3.24 eV. That vacancy isn't a plain one: with the guest a host atom takes another element's site. With vacancies in equilibrium, r²SCAN has at most about 10^-15 of the guests as interstitials at 400 °C. So a measured diffusivity would be that much lower, unless the guest moves faster with vacancies, which wasn't calculated. Such traps lower the effective diffusivity, but not the steady permeation by interstitials.", "values": {"migration barrier in all three dimensions, eV": {"static": {"r²SCAN": 0.26, "r²SCAN+rVV10": 0.27, "PBEsol": 0.27, "RPBE": 0.25}, "with zero-point energies": {"r²SCAN": 0.25, "r²SCAN+rVV10": 0.25, "PBEsol": 0.25, "RPBE": 0.23}}, "agreement": "r²SCAN, r²SCAN+rVV10, PBEsol and RPBE put the lowest static barrier from 0.25 to 0.27 eV, a spread of 8% of r²SCAN's value.", "diffusivity": {"log₁₀ D, with D in m²/s": {"100 °C": {"r²SCAN": -10.1, "r²SCAN+rVV10": -10.2, "PBEsol": -10.1, "RPBE": -9.9}, "400 °C": {"r²SCAN": -8.5, "r²SCAN+rVV10": -8.6, "PBEsol": -8.5, "RPBE": -8.4}, "800 °C": {"r²SCAN": -7.8, "r²SCAN+rVV10": -7.9, "PBEsol": -7.9, "RPBE": -7.8}}, "activation energy at 400 °C, eV": {"r²SCAN": 0.25, "r²SCAN+rVV10": 0.26, "PBEsol": 0.26, "RPBE": 0.24}, "log₁₀ D₀ at 400 °C, with D₀ in m²/s": {"r²SCAN": -6.6, "r²SCAN+rVV10": -6.6, "PBEsol": -6.6, "RPBE": -6.6}}, "log₁₀ of the permeability, in atoms m⁻¹ s⁻¹": {"under He": {"100 °C": {"r²SCAN": -63.9, "r²SCAN+rVV10": -64.1, "PBEsol": -60.9, "RPBE": -63.6}, "400 °C": {"r²SCAN": -28.3, "r²SCAN+rVV10": -28.4, "PBEsol": -26.6, "RPBE": -28.1}, "800 °C": {"r²SCAN": -11.7, "r²SCAN+rVV10": -11.8, "PBEsol": -10.7, "RPBE": -11.6}}}}, "the lowest form, in r²SCAN": {"form": "The guest lies 1.73 Å from the nearest site, which is one of Mo.", "guest's nearest atoms' distances, Å": {"Mo": [1.93, 1.93, 1.93], "Si": [2.29, 2.29]}, "guest's Bader charge, e": -0.16, "guest's Bader volume, Å³": 3.4, "quanta of the guest's vibrations, meV": [61, 61, 72], "relaxation volume, Å³": 6.9, "strain energy of the fixed cell, eV": 0.02, "atoms around the guest (x y z from it, Å)": "Mo -1.36 0.00 -1.36; Mo 0.00 1.36 1.36; Mo 1.36 -1.36 0.00; Si 1.32 1.32 -1.32; Si -1.32 -1.32 1.32; Mo 2.44 1.22 1.21; Mo -1.21 2.44 -1.22; Mo 1.22 -1.21 -2.44; Mo 1.21 -1.22 2.44; Mo -2.44 1.21 1.22; Mo -1.22 -2.44 -1.21"}, "the highest saddle for travel in all three dimensions, in r²SCAN": {"on a hop in which": "the guest moves 1.33 Å", "form": "The guest lies 1.61 Å from the nearest site, which is one of Mo.", "guest's nearest atoms' distances, Å": {"Mo": [1.82, 1.85, 2.26], "Si": [2.04]}, "guest's Bader charge, e": -0.17, "guest's Bader volume, Å³": 3.5, "quanta of the guest's vibrations across the path, meV": [74, 90], "relaxation volume, Å³": 7.5, "strain energy of the fixed cell, eV": 0.03, "atoms around the guest (x y z from it, Å)": "Mo -0.97 0.86 1.28; Mo 1.78 -0.47 -0.11; Si -1.06 -0.48 -1.68; Mo -0.94 -1.68 1.18; Mo 0.34 2.06 -1.40; Si 1.56 2.03 1.11; Mo 1.56 -0.42 2.34; Mo 1.52 -0.42 -2.56; Mo 0.33 -2.83 -1.35; Mo -2.10 1.99 -1.33; Mo -3.32 -0.42 -0.13; Si 1.54 -2.87 1.11"}, "path": {"about": "These hops can be repeated without end, with any steps between forms that differ by under 0.35 Å, which are taken to have no barrier and aren't listed. Energies here are r²SCAN's with the quicker settings, which can be 0.1 eV or more off, over form A, which is the lowest. A form with no energy wasn't fully relaxed in DFT, and its shape may be a learned potential's.", "forms": {"A": {"energy, eV": 0.0, "form": "The guest lies 1.73 Å from the nearest site, which is one of Mo.", "guest's nearest atoms' distances, Å": {"Mo": [1.93, 1.93, 1.93], "Si": [2.29, 2.29]}}, "B": {"energy, eV": 0.18, "form": "The guest lies 1.66 Å from the nearest site, which is one of Si.", "guest's nearest atoms' distances, Å": {"Mo": [1.89, 1.89, 1.92], "Si": [2.04]}}}, "hops": [{"from": "A", "to": "B", "in which": "the guest moves 1.33 Å", "top, eV": 0.22}, {"from": "B", "to": "A", "in which": "the guest moves 1.33 Å", "top, eV": 0.22}]}, "run_times": ["a perfect crystal, relaxed in r²SCAN in VASP, 4 runs (1 to 8 atoms): 74 to 553 s each on 32 vCPUs (AMD EPYC, Intel Xeon).", "a perfect crystal, relaxed in PBEsol in VASP, 3 runs (1 to 8 atoms): 35 to 186 s each on 32 vCPUs (AMD EPYC).", "a perfect crystal, relaxed in RPBE in VASP, 3 runs (1 to 8 atoms): 33 to 226 s each on 32 vCPUs (AMD EPYC, Intel Xeon).", "a perfect crystal, relaxed in r²SCAN+rVV10 in VASP, 3 runs (1 to 8 atoms): 50 to 246 s each on 32 vCPUs (AMD EPYC).", "a reference gas, relaxed in r²SCAN in VASP, with its vibrations (1 atoms): 48 s on 16 vCPUs (AMD EPYC).", "a reference gas, relaxed in PBEsol in VASP, with its vibrations (1 atoms): 33 s on 16 vCPUs (AMD EPYC).", "a reference gas, relaxed in RPBE in VASP, with its vibrations (1 atoms): 43 s on 16 vCPUs (AMD EPYC).", "a reference gas, relaxed in r²SCAN+rVV10 in VASP, with its vibrations (1 atoms): 65 s on 16 vCPUs (AMD EPYC).", "single points in r²SCAN and r²SCAN+rVV10 in VASP, with Bader charges by critic2, and r²SCAN's levels on the fine mesh, 4 runs (128 to 129 atoms): 7,609 to 13,031 s each on 32 vCPUs (AMD EPYC).", "a PBEsol single point in VASP, on the coarse mesh, 4 runs (128 to 129 atoms): 1,195 to 1,692 s each on 16 vCPUs (AMD EPYC, Intel Xeon).", "a RPBE single point in VASP, on the coarse mesh, 4 runs (128 to 129 atoms): 1,431 to 2,215 s each on 16 vCPUs (AMD EPYC).", "a search for forms and paths with the learned potential PET-MAD-S 1.6, which only proposes structures (129 atoms): 741 s on 8 vCPUs (AMD EPYC).", "a search for forms and paths with the learned potential PET-OMAD-S 1.0, which only proposes structures (129 atoms): 414 s on 8 vCPUs (AMD EPYC).", "the choice of the next runs, with any further paths from the learned potential PET-MAD-S 1.6, 3 runs: 1 to 3 s each on 4 vCPUs (Intel Xeon).", "a r²SCAN single point in VASP, to screen a proposed structure, 8 runs (129 atoms): 844 to 2,067 s each on 16 vCPUs (AMD EPYC, Intel Xeon).", "a r²SCAN relaxation in VASP, with the guest's force constants, 2 runs (129 atoms): 4,140 to 4,306 s each on 32 vCPUs (AMD EPYC).", "a r²SCAN search for a saddle in VASP, with the guest's force constants and a descent to its ends (129 atoms): 9,891 s on 32 vCPUs (AMD EPYC).", "PBEsol single points in VASP, with and without spin, 2 runs (129 atoms): 4,091 to 4,249 s each on 16 vCPUs (AMD EPYC, Intel Xeon)."]}